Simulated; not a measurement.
{"reaction": "TaF5 + CH3OH → Ta(CH3O)F4 + HF", "what": "Protolysis in the gas: the CH3O of CH3OH takes the place of F on Ta, and that leaves with its H.", "about": "One reaction of two uncharged molecules in the gas. The first is a precursor for atomic layer or chemical vapour deposition, a fragment of one or the product of its earlier exchanges, and the other a co-reactant, etchant, by-product or radical that it may meet. Such reactions run where doses overlap, and are only analogues of those on a surface. The reaction was listed by rule, so the same pair may react faster in another way, and its molecules may never have been made. Each is taken as a monomer, though some, such as BH3 and many of Al's, dimerise. Formulas show which atoms are joined, and no multiple bonds.", "method": {"program": "PySCF 2.15.1, in Gaussian basis sets with density fitting. Elements beyond Kr have scalar-relativistic core potentials, and lighter ones no relativity.", "search": "The learned potential OrbMol-v2 searched each molecule's shapes, conformers and spins. It sought the path from random guesses with the bonds half made, and by drawing the free molecules together, and followed each saddle down on both sides. Isomers of one complex are taken to interconvert freely.", "structures": "The lowest few forms of each molecule and the lowest path's saddles were relaxed in ωB97X-D3(BJ), in def2-TZVP with def2-SVP on C and H. So were that path's intermediates, and the reactants' complex and the deepest one where the potential binds them by over 34 kJ/mol, in one whole spin. That functional also gave the harmonic vibrations (by finite differences), the dipoles, the Mayer bond orders and the Hirshfeld charges, whose free atoms are spherical, spin-restricted Hartree–Fock ones.", "energies": "Single points on those structures in def2-TZVPD, with no counterpoise correction. ωB97M-V is the main method, and each molecule has the spin that is lowest in it. Open shells are unrestricted, and so is a singlet saddle, pair's complex or molecule with a partly filled d shell, where ωB97X-D3(BJ) finds that lower. Those states were tested for stability only in that functional, from which the others start. The d⁰ molecules of Cr, Ru and Os were tested too, unless a doubt says otherwise, but are taken as open shells only where all four functionals prefer that by 8 kJ/mol or more, since exact exchange favours it. Other singlet molecules are restricted and untested. r²SCAN has no exact exchange, and usually puts barriers too low. Spin–orbit coupling is left out, but for the levels of free O, OH and halogen atoms, which are from separate first-order PBE0 runs in our DFT code.", "CCSD(T)": "On restricted Hartree–Fock orbitals with a frozen core, in def2-TZVPP, plus MP2's change on going to def2-QZVPP. It isn't extrapolated to a complete basis. Transition metals' outer s and p shells, and the d shells of Ga to Br and In to I, are correlated in these valence bases with no counterpoise correction, which overbinds their saddles and complexes (by up to 26 kJ/mol, or 39%, in a few tests in MP2).", "thermal_terms": "Ideal gases at 1 bar, of rigid rotors with unscaled harmonic vibrations, each in one conformer. The entropy of modes under about 100 cm⁻¹ is damped by Grimme's formula. All the methods share these terms.", "rates": "Transition-state theory from the free reactants over each saddle, with Eckart's tunnelling. That is in series with their meeting, as hard spheres 5 Å across, and with the products' parting, by detailed balance with such a meeting (or for a single product, with its falling apart at kT/h). They're forward rates, in the limit of high pressure, with any complex in a steady state. An error of 10 kJ/mol changes one eightfold at 300 °C. The shared entropies' error can be tenfold too, and isn't in the spread."}, "known_errors": ["Against measurements on small molecules, ωB97M-V missed three of our five marks. Its reaction enthalpies are off by 7 kJ/mol on average (8%) in 27 cases with no transition metal, which passed, and by 20 (24%) in 14 with one, which missed. Its 16 rates of abstraction are off threefold on average, which passed. Its 12 other rates are off twentyfold, and their changes between like cases by 106%, which missed. The worst are its only two of transition metals: Ti(NMe2)4 with NH3 is ten million times too slow, for no known reason, and Fe(CO)4 with H2, which changes spin, 20,000 times too fast. Its 20 activation energies are off by 7 kJ/mol (42%), which missed. In that order CCSD(T), which lacks that Ti case, is off by 6%, 16%, elevenfold, eightfold and 21%. Four more cases have no calculated rate. Nearly all the rates are of silanes and germanes, and none is of Mo, W, Ru, Rh or Ir, nor of an exchange between centres, a silylation, an addition to an oxo or a transfer of O.", "In 47 random cases with a rate, most of them small, a separate search from other random starts gave one over ten times higher in 1 (2%), by 300,000 times, and over ten times lower in 2.", "DFT refines only the potential's lowest saddle for a stage, unless that fails. "], "molecules": {"TaF5": {"spin": "singlet", "reacting_bonds": ["Ta–F 1.85 Å, order 1.07"], "charges_e": ["Ta +1.04"], "dipole_D": 0.01, "symmetry_number": 6}, "CH3OH": {"spin": "singlet", "reacting_bonds": ["H–O 0.96 Å, order 0.98"], "dipole_D": 1.78, "symmetry_number": 1}, "Ta(CH3O)F4": {"spin": "singlet", "reacting_bonds": ["Ta–O 1.84 Å, order 1.20"], "charges_e": ["Ta +0.98"], "dipole_D": 3.48, "symmetry_number": 1}, "HF": {"spin": "singlet", "reacting_bonds": ["H–F 0.93 Å, order 0.97"], "dipole_D": 1.9, "symmetry_number": 1}}, "reaction_enthalpy_at_298_K_kJ_mol": {"ωB97M-V": 7.7, "PW6B95-D3(BJ)": 4.9, "PBE0-D3(BJ)": 6.3, "r²SCAN-D4": 11.8, "CCSD(T)": 0.9, "range": "10.9 kJ/mol, of values near zero", "signs": "too near zero to tell"}, "of_which_zero_point_kJ_mol": -6.0, "reaction_entropy_at_298_K_J_mol_K": -4.3, "ωB97M-V_reaction_free_energy_at_1_bar_kJ_mol": {"100 °C": 9.7, "200 °C": 10.7, "300 °C": 11.5, "400 °C": 12.3}, "paths": [{"whole_spin": "singlet", "tries": 192, "path": "The lowest found. A lower one may exist.", "stages": [{"saddle_between": "the reactants' complex and the products' complex, by descents in DFT", "imaginary_mode_cm-1": "278i", "enthalpy_over_the_free_reactants_at_298_K_kJ_mol": {"ωB97M-V": -12.5, "PW6B95-D3(BJ)": -7.2, "PBE0-D3(BJ)": -9.9, "r²SCAN-D4": -17.2, "CCSD(T)": -16.0, "range": "10.0 kJ/mol, 80% of their mean size", "signs": "agree"}, "of_which_zero_point_kJ_mol": -1.4, "entropy_at_298_K_J_mol_K": -155.0, "parting": ["Ta–F 2.23 Å, order 0.39", "H–O 1.38 Å, order 0.28"], "forming": ["Ta–O 2.00 Å, order 0.81", "H–F 1.05 Å, order 0.65"], "charge_on_the_first_reactants_atoms_e": -0.09, "structure_Å": "Ta 0.00 0.00 0.00; F 1.65 0.86 -0.02; F -0.60 1.60 -1.43; F 0.41 -0.99 -1.54; F -0.58 1.11 1.41; F 0.16 -1.46 1.12; C -3.09 0.00 0.25; H -3.11 -0.91 0.88; H -3.09 0.89 0.90; H -3.97 0.01 -0.40; O -1.92 -0.02 -0.57; H -1.49 1.08 -1.29"}], "lowest_complexes_found": [{"what": "the reactants' complex", "enthalpy_over_the_free_reactants_at_298_K_kJ_mol": {"ωB97M-V": -108.5, "PW6B95-D3(BJ)": -101.7, "PBE0-D3(BJ)": -98.2, "r²SCAN-D4": -104.2, "range": "10.3 kJ/mol, 10% of their mean size", "signs": "agree"}, "entropy_at_298_K_J_mol_K": -146.0, "parting": ["Ta–F 1.89 Å, order 0.97", "H–O 0.97 Å, order 0.94"], "forming": ["Ta–O 2.24 Å, order 0.38", "H–F 2.33 Å, order 0.00"], "charge_on_the_first_reactants_atoms_e": -0.28}]}], "rates": {"°C": [100, 200, 300, 400], "log10_rate_constant_cm3_per_molecule_and_s": {"ωB97M-V": [-12.8, -13.0, -13.1, -13.2], "PW6B95-D3(BJ)": [-13.5, -13.6, -13.6, -13.6], "PBE0-D3(BJ)": [-13.2, -13.3, -13.4, -13.4], "r²SCAN-D4": [-12.2, -12.5, -12.7, -12.8], "CCSD(T)": [-12.3, -12.6, -12.8, -12.9], "range": [1.3, 1.1, 0.9, 0.8]}, "ωB97M-V_log10_chance_per_collision": [-3.4, -3.7, -3.8, -3.9], "ωB97M-V_limited_at_300_°C_by": "a saddle", "ωB97M-V_tunnelling_factor_at_the_highest_saddle": [1.0, 1.0, 1.0, 1.0]}, "doubts": ["Some of these results are doubtful; see the notes after them."], "notes_on_the_results": {"doubts": ["Its highest saddle lies below the free reactants in electronic energy, where transition-state theory overstates the rate. No barrier was sought on the way into the complex before it."]}, "run_times": ["search over shapes, conformers and spins, with the learned potential OrbMol-v2, 4 runs (2 to 10 atoms): 12 to 37 s each on 4 vCPUs (AMD EPYC).", "ωB97X-D3(BJ) relaxations and vibrations, and single points in four functionals, in PySCF, 2 runs (6 to 10 atoms): 149 to 784 s each on 8 vCPUs (AMD EPYC, Intel Xeon).", "ωB97X-D3(BJ) relaxations and vibrations, and single points in four functionals, in PySCF, 2 runs (2 to 6 atoms): 10 to 31 s each on 4 vCPUs (AMD EPYC).", "search for a reaction's path, with the learned potential OrbMol-v2, 2 runs (12 atoms): 227 to 501 s each on 16 vCPUs (AMD EPYC).", "ωB97X-D3(BJ) saddle search and vibrations, and single points in four functionals, in PySCF (12 atoms): 1,631 s on 8 vCPUs (AMD EPYC).", "ωB97X-D3(BJ) relaxation of a complex, its vibrations, and single points in four functionals, in PySCF (12 atoms): 689 s on 8 vCPUs (AMD EPYC).", "CCSD(T) in a triple-zeta basis, and MP2 in that and a quadruple-zeta one, in PySCF, 2 runs (10 to 12 atoms): 1,090 to 2,393 s each on 16 vCPUs (AMD EPYC).", "CCSD(T) in a triple-zeta basis, and MP2 in that and a quadruple-zeta one, in PySCF (6 atoms): 641 s on 8 vCPUs (AMD EPYC).", "CCSD(T) in a triple-zeta basis, and MP2 in that and a quadruple-zeta one, in PySCF, 2 runs (2 to 6 atoms): 4 to 21 s each on 4 vCPUs (AMD EPYC)."]}